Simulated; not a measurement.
{"reaction": "Pt(CH3O)(CH3)(CO)2 + CH3OH → Pt(CH3O)2(CO)2 + CH4", "what": "Protolysis in the gas: the CH3O of CH3OH takes the place of CH3 on Pt, and that leaves with its H.", "about": "One reaction of two uncharged molecules in the gas. The first is a precursor for atomic layer or chemical vapour deposition, a fragment of one or the product of its earlier exchanges, and the other a co-reactant, etchant, by-product or radical that it may meet. Such reactions run where doses overlap, and are only analogues of those on a surface. The reaction was listed by rule, so the same pair may react faster in another way, and its molecules may never have been made. Each is taken as a monomer, though some, such as BH3 and many of Al's, dimerise. Formulas show which atoms are joined, and no multiple bonds.", "method": {"program": "PySCF 2.15.1, in Gaussian basis sets with density fitting. Elements beyond Kr have scalar-relativistic core potentials, and lighter ones no relativity.", "search": "The learned potential OrbMol-v2 searched each molecule's shapes, conformers and spins. It sought the path from random guesses with the bonds half made, and by drawing the free molecules together, and followed each saddle down on both sides. Isomers of one complex are taken to interconvert freely.", "structures": "The lowest few forms of each molecule and the lowest path's saddles were relaxed in ωB97X-D3(BJ), in def2-TZVP with def2-SVP on C and H. So were that path's intermediates, and the reactants' complex and the deepest one where the potential binds them by over 34 kJ/mol, in one whole spin. That functional also gave the harmonic vibrations (by finite differences), the dipoles, the Mayer bond orders and the Hirshfeld charges, whose free atoms are spherical, spin-restricted Hartree–Fock ones.", "energies": "Single points on those structures in def2-TZVPD, with no counterpoise correction. ωB97M-V is the main method, and each molecule has the spin that is lowest in it. Open shells are unrestricted, and so is a singlet saddle, pair's complex or molecule with a partly filled d shell, where ωB97X-D3(BJ) finds that lower. Those states were tested for stability only in that functional, from which the others start. The d⁰ molecules of Cr, Ru and Os were tested too, unless a doubt says otherwise, but are taken as open shells only where all four functionals prefer that by 8 kJ/mol or more, since exact exchange favours it. Other singlet molecules are restricted and untested. r²SCAN has no exact exchange, and usually puts barriers too low. Spin–orbit coupling is left out, but for the levels of free O, OH and halogen atoms, which are from separate first-order PBE0 runs in our DFT code.", "CCSD(T)": "On restricted Hartree–Fock orbitals with a frozen core, in def2-TZVPP, plus MP2's change on going to def2-QZVPP. It isn't extrapolated to a complete basis. Transition metals' outer s and p shells, and the d shells of Ga to Br and In to I, are correlated in these valence bases with no counterpoise correction, which overbinds their saddles and complexes (by up to 26 kJ/mol, or 39%, in a few tests in MP2).", "thermal_terms": "Ideal gases at 1 bar, of rigid rotors with unscaled harmonic vibrations, each in one conformer. The entropy of modes under about 100 cm⁻¹ is damped by Grimme's formula. All the methods share these terms."}, "known_errors": ["Against measurements on small molecules, ωB97M-V missed three of our five marks. Its reaction enthalpies are off by 7 kJ/mol on average (8%) in 27 cases with no transition metal, which passed, and by 20 (24%) in 14 with one, which missed. Its 16 rates of abstraction are off threefold on average, which passed. Its 12 other rates are off twentyfold, and their changes between like cases by 106%, which missed. The worst are its only two of transition metals: Ti(NMe2)4 with NH3 is ten million times too slow, for no known reason, and Fe(CO)4 with H2, which changes spin, 20,000 times too fast. Its 20 activation energies are off by 7 kJ/mol (42%), which missed. In that order CCSD(T), which lacks that Ti case, is off by 6%, 16%, elevenfold, eightfold and 21%. Four more cases have no calculated rate. Nearly all the rates are of silanes and germanes, and none is of Mo, W, Ru, Rh or Ir, nor of an exchange between centres, a silylation, an addition to an oxo or a transfer of O.", "In 47 random cases with a rate, most of them small, a separate search from other random starts gave one over ten times higher in 1 (2%), by 300,000 times, and over ten times lower in 2.", "DFT refines only the potential's lowest saddle for a stage, unless that fails. "], "molecules": {"Pt(CH3O)(CH3)(CO)2": {"spin": "singlet", "reacting_bonds": ["Pt–C 2.06 Å, order 0.91"], "charges_e": ["Pt +0.33"], "dipole_D": 1.74, "symmetry_number": 1}, "CH3OH": {"spin": "singlet", "reacting_bonds": ["H–O 0.96 Å, order 0.98"], "dipole_D": 1.78, "symmetry_number": 1}, "Pt(CH3O)2(CO)2": {"spin": "singlet", "reacting_bonds": ["Pt–O 1.95 Å, order 0.74"], "charges_e": ["Pt +0.41"], "dipole_D": 3.37, "symmetry_number": 1}, "CH4": {"spin": "singlet", "reacting_bonds": ["H–C 1.10 Å, order 1.00"], "dipole_D": 0.0, "symmetry_number": 12}}, "reaction_enthalpy_at_298_K_kJ_mol": {"ωB97M-V": 6.0, "PW6B95-D3(BJ)": -1.6, "PBE0-D3(BJ)": 1.7, "r²SCAN-D4": -18.7, "CCSD(T)": 3.1, "range": "24.7 kJ/mol, of values near zero", "signs": "differ"}, "of_which_zero_point_kJ_mol": -3.1, "reaction_entropy_at_298_K_J_mol_K": -31.0, "ωB97M-V_reaction_free_energy_at_1_bar_kJ_mol": {"100 °C": 17.8, "200 °C": 21.1, "300 °C": 24.6, "400 °C": 28.1}, "run_times": ["search over shapes, conformers and spins, with the learned potential OrbMol-v2, 4 runs (5 to 15 atoms): 9 to 60 s each on 4 vCPUs (AMD EPYC, Intel Xeon).", "ωB97X-D3(BJ) relaxations and vibrations, and single points in four functionals, in PySCF, 2 runs (14 to 15 atoms): 696 to 1,141 s each on 8 vCPUs (AMD EPYC).", "ωB97X-D3(BJ) relaxations and vibrations, and single points in four functionals, in PySCF, 2 runs (5 to 6 atoms): 15 to 31 s each on 4 vCPUs (AMD EPYC).", "search for a reaction's path, with the learned potential OrbMol-v2, 3 runs (20 atoms): 998 to 1,127 s each on 16 vCPUs (AMD EPYC).", "ωB97X-D3(BJ) saddle search and vibrations, and single points in four functionals, in PySCF (20 atoms): 2,158 s on 8 vCPUs (Intel Xeon).", "ωB97X-D3(BJ) relaxation of a complex, its vibrations, and single points in four functionals, in PySCF (20 atoms): 1,797 s on 8 vCPUs (Intel Xeon).", "CCSD(T) in a triple-zeta basis, and MP2 in that and a quadruple-zeta one, in PySCF, 2 runs (14 to 15 atoms): 2,890 to 3,546 s each on 32 vCPUs (AMD EPYC, Intel Xeon).", "CCSD(T) in a triple-zeta basis, and MP2 in that and a quadruple-zeta one, in PySCF, 2 runs (5 to 6 atoms): 7 to 21 s each on 4 vCPUs (AMD EPYC)."]}